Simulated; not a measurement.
{"series": "The wires of ScAl (CsCl type) along [100]", "what_changes": "the diameter, and with it the cross-section's shape and any surplus element", "about": "These values are gathered from the members' own records, and the series may have further members that aren't given here. A pair of members is compared in the methods that have both. The methods disagree on it if two put it in opposite orders, each by more than any stated margin, and it's otherwise too close to tell if one is within that margin. Signs are counted likewise. A percentage is null where the mean size is within the margin. Agreement between methods doesn't show that they're right.", "quantities": [{"quantity": "the ballistic conductance per area along [100], in 1/(fΩ m²)", "methods_and_checks": ["Plane-wave DFT in VASP, for perfect, free-standing cuts through the crystal, relaxed in r²SCAN in their shortest repeat, and scaled to each other method's lattice. Sizes are nominal. The ballistic conductance counts the open channels at 300 K, and isn't a resistivity. It hasn't been checked against measurements."], "members": [{"member": "0.47 nm, of Al2Sc", "note": "The density hadn't fully settled in the relaxation's last step, so the structure and the moments that are listed with it are less sure. It has moments in r²SCAN, unlike the bulk in these runs. r²SCAN tends to overestimate a metal's moments, so they may be too large or spurious.", "r²SCAN": 1.13, "PBEsol": 1.21, "RPBE": 1.12}, {"member": "0.60 nm, of Al3Sc2", "note": "It has moments in r²SCAN, unlike the bulk in these runs. r²SCAN tends to overestimate a metal's moments, so they may be too large or spurious. The methods differ by over half on the largest moment, which is part of their spread. In r²SCAN two starts ended in different states of the spins, and this is the lowest that we found. In r²SCAN the conductance changes by over half within 0.1 eV of the chemical potential, so a small error in the levels would move it much.", "r²SCAN": 0.3, "PBEsol": 0.792, "RPBE": 0.747}, {"member": "0.76 nm, of Al4Sc4", "note": "It has moments in r²SCAN, unlike the bulk in these runs. r²SCAN tends to overestimate a metal's moments, so they may be too large or spurious. In r²SCAN a start from larger moments didn't settle or gave no result.", "r²SCAN": 0.403, "PBEsol": 0.56, "RPBE": 0.496}, {"member": "1.08 nm, of Al8Sc8", "note": "It has moments in r²SCAN, unlike the bulk in these runs. r²SCAN tends to overestimate a metal's moments, so they may be too large or spurious. The methods differ by over half on the largest moment, which is part of their spread. Its moments gain only 29 meV, on few k-points, and weren't checked on denser ones, which removed some such gains in other wires.", "r²SCAN": 0.563, "PBEsol": 0.665, "RPBE": 0.612}, {"member": "1.32 nm, of Al12Sc12", "note": "It has moments in r²SCAN, unlike the bulk in these runs. r²SCAN tends to overestimate a metal's moments, so they may be too large or spurious.", "r²SCAN": 0.418, "PBEsol": 0.468, "RPBE": 0.437}, {"member": "1.52 nm, of Al16Sc16", "note": "It has moments in r²SCAN, unlike the bulk in these runs. r²SCAN tends to overestimate a metal's moments, so they may be too large or spurious.", "r²SCAN": 0.346, "PBEsol": 0.331, "RPBE": 0.325}], "agreement": {"margin": 0.01, "all methods": {"on_each_member's_sign": {"agree": 6, "disagree": 0}, "on_each_pair's_order": {"agree": 10, "disagree": 5}}, "PBEsol against r²SCAN": {"on_each_member's_sign": {"agree": 6, "disagree": 0}, "on_each_pair's_order": {"agree": 10, "disagree": 5}, "mean_difference": 0.144, "mean_absolute_difference_as_percent_of_the_mean_size": 28.4, "mean_absolute_difference_in_changes_between_members_as_percent_of_their_mean_size": 59.8}, "RPBE against r²SCAN": {"on_each_member's_sign": {"agree": 6, "disagree": 0}, "on_each_pair's_order": {"agree": 10, "disagree": 5}, "mean_difference": 0.0962, "mean_absolute_difference_as_percent_of_the_mean_size": 20.2, "mean_absolute_difference_in_changes_between_members_as_percent_of_their_mean_size": 55.6}}}, {"quantity": "the excess energy over the bulk and any surplus element, for the nominal surface, in J/m²", "methods_and_checks": ["Plane-wave DFT in VASP, for perfect, free-standing cuts through the crystal, relaxed in r²SCAN in their shortest repeat, and scaled to each other method's lattice. Sizes are nominal. The ballistic conductance counts the open channels at 300 K, and isn't a resistivity. It hasn't been checked against measurements."], "members": [{"member": "0.47 nm, of Al2Sc", "note": "The density hadn't fully settled in the relaxation's last step, so the structure and the moments that are listed with it are less sure. It has moments in r²SCAN, unlike the bulk in these runs. r²SCAN tends to overestimate a metal's moments, so they may be too large or spurious.", "r²SCAN": 1.64, "PBEsol": 1.68, "RPBE": 1.39}, {"member": "0.60 nm, of Al3Sc2", "note": "It has moments in r²SCAN, unlike the bulk in these runs. r²SCAN tends to overestimate a metal's moments, so they may be too large or spurious. The methods differ by over half on the largest moment, which is part of their spread. In r²SCAN two starts ended in different states of the spins, and this is the lowest that we found. In r²SCAN the conductance changes by over half within 0.1 eV of the chemical potential, so a small error in the levels would move it much.", "r²SCAN": 1.57, "PBEsol": 1.63, "RPBE": 1.33}, {"member": "0.76 nm, of Al4Sc4", "note": "It has moments in r²SCAN, unlike the bulk in these runs. r²SCAN tends to overestimate a metal's moments, so they may be too large or spurious. In r²SCAN a start from larger moments didn't settle or gave no result.", "r²SCAN": 1.59, "PBEsol": 1.68, "RPBE": 1.36}, {"member": "1.08 nm, of Al8Sc8", "note": "It has moments in r²SCAN, unlike the bulk in these runs. r²SCAN tends to overestimate a metal's moments, so they may be too large or spurious. The methods differ by over half on the largest moment, which is part of their spread. Its moments gain only 29 meV, on few k-points, and weren't checked on denser ones, which removed some such gains in other wires.", "r²SCAN": 1.56, "PBEsol": 1.64, "RPBE": 1.32}, {"member": "1.32 nm, of Al12Sc12", "note": "It has moments in r²SCAN, unlike the bulk in these runs. r²SCAN tends to overestimate a metal's moments, so they may be too large or spurious.", "r²SCAN": 1.54, "PBEsol": 1.63, "RPBE": 1.31}, {"member": "1.52 nm, of Al16Sc16", "note": "It has moments in r²SCAN, unlike the bulk in these runs. r²SCAN tends to overestimate a metal's moments, so they may be too large or spurious.", "r²SCAN": 1.56, "PBEsol": 1.65, "RPBE": 1.33}], "agreement": {"margin": 0.03, "all methods": {"on_each_member's_sign": {"agree": 6, "disagree": 0}, "on_each_pair's_order": {"agree": 4, "disagree": 0, "too_close_to_tell": 11}}, "PBEsol against r²SCAN": {"on_each_member's_sign": {"agree": 6, "disagree": 0}, "on_each_pair's_order": {"agree": 4, "disagree": 0, "too_close_to_tell": 11}, "mean_difference": 0.075, "mean_absolute_difference_as_percent_of_the_mean_size": 4.8, "mean_absolute_difference_in_changes_between_members_as_percent_of_their_mean_size": 58.3}, "RPBE against r²SCAN": {"on_each_member's_sign": {"agree": 6, "disagree": 0}, "on_each_pair's_order": {"agree": 5, "disagree": 0, "too_close_to_tell": 10}, "mean_difference": -0.237, "mean_absolute_difference_as_percent_of_the_mean_size": 15.0, "mean_absolute_difference_in_changes_between_members_as_percent_of_their_mean_size": 23.3}}}]}